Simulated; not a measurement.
{"series": "Thermal ALD from TiCpCl3 and SiH4", "what_changes": "the film or its face", "about": "These values are gathered from the members' own records, and the series may have further members that aren't given here. A pair of members is compared in the methods that have both. The methods disagree on it if two put it in opposite orders, each by more than any stated margin, and it's otherwise too close to tell if one is within that margin. Signs are counted likewise. A percentage is null where the mean size is within the margin. Agreement between methods doesn't show that they're right.", "quantities": [{"quantity": "the lowest temperature at which one dose of the precursor by itself leaves a C atom a nm² in broken ligands, in K", "methods_and_checks": ["Our own mean-field simulations of thermal ALD on one face of the film, every 25 °C from 50 to 650 °C, with rate constants from plane-wave DFT: rev-vdW-DF2's structures and vibrations, and each functional's single points. Doses are 10 Pa of the precursor for 2 s and 100 Pa of each co-reactant for 10 s. optB88-vdW is close kin to rev-vdW-DF2, and RPBE has no dispersion, which can give a molecule a false barrier to landing. The model has only the film's own surface and buries free carbon only where a quantity says so, so it can miss the decomposition that ends a real window. It assumes that by-products never return, so that an uphill cycle can run, that a dose of Si or B limits itself, and that just one layer of a compound film can react in a cycle, and mixes freely. It also assumes that H and a co-reactant's own species don't crowd the precursor's, though in DFT's layers they do. Many windows rest on that, so a note gives rev-vdW-DF2's value with shared crowding where it differs. Each cycle has its own list of steps, whose choice can change a carbon-bearing precursor's growth hundreds of times, and decide whether there is any. A full layer can jam, since a step's products need their whole size in it, which can give a false lack of growth. Growth can be very sensitive to those sizes: making one residue 7% smaller cut one cycle's a hundredfold, and giving fragments that differ only in H their own sizes, in place of one, moved some onsets by over 200 K, in several functionals alike. Growth counts as the film's where it's near its composition, the precursor doesn't go on depositing with its residues, and no one foreign solid stays favoured, with over one atom a nm² of its foreign elements on the face, through all the doses (in unlimited growth, the precursor's) of the last cycle, or of most of the last ones where they swing. One usually is after some dose, so a real film may be impure. Growth doesn't count as self-limited where a longer dose of the precursor, or of a co-reactant with Al or Zn, was found to raise the deposit steeply, to several layers. All four functionals put every checked deposition from a halide, a carbonyl or RuO4 too far uphill, by about half of its enthalpy's mean size, so a lack of growth, or etching, may be false even where they agree. This model missed our pass mark against published processes (70% of each outcome right, and temperatures within 50 K, better than guessing their median and 75% in order). So did an earlier version, whose cases guided its changes. It ran at its own doses, on flat faces, and is fitted to no case, but wasn't built blind to any. Growth counted, self-limited or not, at any temperature that the paper tried, unless one foreign solid stayed favoured. The figures are rev-vdW-DF2's. Its new cases are too few for a pass. Of 6 processes that grew the metal, it grew it in 3, but all of those are just old cases with one more dose. In 6 that grew an oxide or a nitride, it grew no metal, but nothing else either. For 7 precursors, its temperatures of decomposition were a mean 219 K from the published ones (42% of the absolute temperature; +162 K with its sign), or 120 K (23%; +40 K) if their carbon can become graphite, against 85 K for guessing their median. Many of the published ones are only upper bounds, and one is disputed. On the old cases, which are no test of the changes, it grew the metal in 19 of the 24 that did (RPBE in 4, and rev-vdW-DF2 in 2 if every adsorbate crowds every other), and wrongly in 3 of the 11 that didn't. It was off by 78 K (16%; +58 K) in 18 lowest reported temperatures of growth, against 47 K for guessing, and by 267 K (50%; +255 K) in 8 of decomposition, or 126 K (24%; +37 K) with graphite, against 86 K. Temperatures outside 50 to 650 °C count as those ends, and without graphite 9 of the 15 precursors didn't decompose below 650 °C. Most of the processes that grew the metal burn the ligands of Ru, Rh or Ir, and none confirms the model's growth from a chloride, or of a silicide or an aluminide. The model also missed our pass mark on published processes for Co, Cu, Ni, Pt, W and four nitrides, with no silicide or aluminide among them. They were listed beforehand, but the model was then changed after runs on closely related cycles, and a few weren't calculated. In rev-vdW-DF2 it grew the metal in 13 of 15 that did (7 if every adsorbate crowds every other, and 4 in RPBE), though two of those were only a Cu precursor's own decomposition. The count stayed at 13 until more of nitrogen's steps were added, which made it 14, but that came after these results had been seen, so the gain is no test. It grew the metal in just 2 of 12 more that had been set aside as poorer tests. It grew a conducting nitride in 2 of 10 that did, and only from 450 °C. Of 28 that gave an oxide, another nitride or nothing, it wrongly grew the conductor in 11 (4 with that crowding), and nothing in 14. With O₂ or O₃ as the only co-reactant, all 12 processes of Co, Cu, Ni and W really gave oxides, but it gave the metal in 7. It was off by a mean 122 K (23% of the absolute temperature; +89 K with its sign) in 11 lowest reported temperatures of growth, most of all on the nitrides, against 79 K for guessing their median. In 11 temperatures of decomposition, many only bounds and none on Cu or Ni, it was off by 264 K (51%; +264 K), or 135 K (26%; +84 K) with graphite, against 66 K. Those figures count as 650 °C the 2 that didn't grow below that, and the 7 that didn't decompose (1 with graphite)."], "members": [{"member": "C49-TiSi₂(021)", "note": "None up to 923 K in RPBE. With shared crowding, 798 K. The precursor's carbon has no sink in the model's main runs, so any that stays shuts the face, and limits the growth by assumption. A lack of deposition by the precursor alone, or a window's upper end, is therefore no sign that it's stable. In the other limit, if its carbon can also become graphite with no barrier, which may be too easy, the precursor alone first goes on depositing at 475 °C in rev-vdW-DF2. Only bare C atoms and chains become graphite, so any other fragments can jam the face, and delay that by over 100 K.", "rev-vdW-DF2": 598.0, "r²SCAN+rVV10": 598.0, "optB88-vdW": 573.0}, {"member": "C54-TiSi₂(111)", "note": "None up to 923 K in RPBE. The precursor's carbon has no sink in the model's main runs, so any that stays shuts the face, and limits the growth by assumption. A lack of deposition by the precursor alone, or a window's upper end, is therefore no sign that it's stable. In the other limit, if its carbon can also become graphite with no barrier, which may be too easy, the precursor alone first goes on depositing at 475 °C in rev-vdW-DF2. Only bare C atoms and chains become graphite, so any other fragments can jam the face, and delay that by over 100 K.", "rev-vdW-DF2": 623.0, "r²SCAN+rVV10": 648.0}, {"member": "C54-TiSi₂(131)", "note": "With shared crowding, 573 K. The precursor's carbon has no sink in the model's main runs, so any that stays shuts the face, and limits the growth by assumption. A lack of deposition by the precursor alone, or a window's upper end, is therefore no sign that it's stable. In the other limit, if its carbon can also become graphite with no barrier, which may be too easy, the precursor alone first goes on depositing at 425 °C in rev-vdW-DF2. Only bare C atoms and chains become graphite, so any other fragments can jam the face, and delay that by over 100 K.", "rev-vdW-DF2": 423.0, "optB88-vdW": 423.0, "RPBE": 573.0}, {"member": "TiSi(210)", "note": "With shared crowding, 448 K. The precursor's carbon has no sink in the model's main runs, so any that stays shuts the face, and limits the growth by assumption. A lack of deposition by the precursor alone, or a window's upper end, is therefore no sign that it's stable. In the other limit, if its carbon can also become graphite with no barrier, which may be too easy, the precursor alone first goes on depositing at 350 °C in rev-vdW-DF2. Only bare C atoms and chains become graphite, so any other fragments can jam the face, and delay that by over 100 K.", "r²SCAN+rVV10": 448.0, "RPBE": 748.0}, {"member": "Ti₅Si₃(0001)", "note": "Perhaps lower in rev-vdW-DF2, r²SCAN+rVV10, optB88-vdW and RPBE. The precursor's carbon has no sink in the model's main runs, so any that stays shuts the face, and limits the growth by assumption. A lack of deposition by the precursor alone, or a window's upper end, is therefore no sign that it's stable. In the other limit, if its carbon can also become graphite with no barrier, which may be too easy, the precursor alone still stops up to 650 °C in rev-vdW-DF2. Other residues, or fragments that don't reach bare C, can still shut the face, so that is no sign of stability either.", "rev-vdW-DF2": 323.0, "r²SCAN+rVV10": 323.0, "optB88-vdW": 323.0, "RPBE": 323.0}]}, {"quantity": "the lowest temperature at which the precursor by itself goes on depositing if its carbon can also become graphite with no barrier, in K", "methods_and_checks": ["Our own mean-field simulations of thermal ALD on one face of the film, every 25 °C from 50 to 650 °C, with rate constants from plane-wave DFT: rev-vdW-DF2's structures and vibrations, and each functional's single points. Doses are 10 Pa of the precursor for 2 s and 100 Pa of each co-reactant for 10 s. optB88-vdW is close kin to rev-vdW-DF2, and RPBE has no dispersion, which can give a molecule a false barrier to landing. The model has only the film's own surface and buries free carbon only where a quantity says so, so it can miss the decomposition that ends a real window. It assumes that by-products never return, so that an uphill cycle can run, that a dose of Si or B limits itself, and that just one layer of a compound film can react in a cycle, and mixes freely. It also assumes that H and a co-reactant's own species don't crowd the precursor's, though in DFT's layers they do. Many windows rest on that, so a note gives rev-vdW-DF2's value with shared crowding where it differs. Each cycle has its own list of steps, whose choice can change a carbon-bearing precursor's growth hundreds of times, and decide whether there is any. A full layer can jam, since a step's products need their whole size in it, which can give a false lack of growth. Growth can be very sensitive to those sizes: making one residue 7% smaller cut one cycle's a hundredfold, and giving fragments that differ only in H their own sizes, in place of one, moved some onsets by over 200 K, in several functionals alike. Growth counts as the film's where it's near its composition, the precursor doesn't go on depositing with its residues, and no one foreign solid stays favoured, with over one atom a nm² of its foreign elements on the face, through all the doses (in unlimited growth, the precursor's) of the last cycle, or of most of the last ones where they swing. One usually is after some dose, so a real film may be impure. Growth doesn't count as self-limited where a longer dose of the precursor, or of a co-reactant with Al or Zn, was found to raise the deposit steeply, to several layers. All four functionals put every checked deposition from a halide, a carbonyl or RuO4 too far uphill, by about half of its enthalpy's mean size, so a lack of growth, or etching, may be false even where they agree. This model missed our pass mark against published processes (70% of each outcome right, and temperatures within 50 K, better than guessing their median and 75% in order). So did an earlier version, whose cases guided its changes. It ran at its own doses, on flat faces, and is fitted to no case, but wasn't built blind to any. Growth counted, self-limited or not, at any temperature that the paper tried, unless one foreign solid stayed favoured. The figures are rev-vdW-DF2's. Its new cases are too few for a pass. Of 6 processes that grew the metal, it grew it in 3, but all of those are just old cases with one more dose. In 6 that grew an oxide or a nitride, it grew no metal, but nothing else either. For 7 precursors, its temperatures of decomposition were a mean 219 K from the published ones (42% of the absolute temperature; +162 K with its sign), or 120 K (23%; +40 K) if their carbon can become graphite, against 85 K for guessing their median. Many of the published ones are only upper bounds, and one is disputed. On the old cases, which are no test of the changes, it grew the metal in 19 of the 24 that did (RPBE in 4, and rev-vdW-DF2 in 2 if every adsorbate crowds every other), and wrongly in 3 of the 11 that didn't. It was off by 78 K (16%; +58 K) in 18 lowest reported temperatures of growth, against 47 K for guessing, and by 267 K (50%; +255 K) in 8 of decomposition, or 126 K (24%; +37 K) with graphite, against 86 K. Temperatures outside 50 to 650 °C count as those ends, and without graphite 9 of the 15 precursors didn't decompose below 650 °C. Most of the processes that grew the metal burn the ligands of Ru, Rh or Ir, and none confirms the model's growth from a chloride, or of a silicide or an aluminide. The model also missed our pass mark on published processes for Co, Cu, Ni, Pt, W and four nitrides, with no silicide or aluminide among them. They were listed beforehand, but the model was then changed after runs on closely related cycles, and a few weren't calculated. In rev-vdW-DF2 it grew the metal in 13 of 15 that did (7 if every adsorbate crowds every other, and 4 in RPBE), though two of those were only a Cu precursor's own decomposition. The count stayed at 13 until more of nitrogen's steps were added, which made it 14, but that came after these results had been seen, so the gain is no test. It grew the metal in just 2 of 12 more that had been set aside as poorer tests. It grew a conducting nitride in 2 of 10 that did, and only from 450 °C. Of 28 that gave an oxide, another nitride or nothing, it wrongly grew the conductor in 11 (4 with that crowding), and nothing in 14. With O₂ or O₃ as the only co-reactant, all 12 processes of Co, Cu, Ni and W really gave oxides, but it gave the metal in 7. It was off by a mean 122 K (23% of the absolute temperature; +89 K with its sign) in 11 lowest reported temperatures of growth, most of all on the nitrides, against 79 K for guessing their median. In 11 temperatures of decomposition, many only bounds and none on Cu or Ni, it was off by 264 K (51%; +264 K), or 135 K (26%; +84 K) with graphite, against 66 K. Those figures count as 650 °C the 2 that didn't grow below that, and the 7 that didn't decompose (1 with graphite)."], "members": [{"member": "C49-TiSi₂(021)", "note": "No temperature can be given in RPBE. The precursor's carbon has no sink in the model's main runs, so any that stays shuts the face, and limits the growth by assumption. A lack of deposition by the precursor alone, or a window's upper end, is therefore no sign that it's stable. In the other limit, if its carbon can also become graphite with no barrier, which may be too easy, the precursor alone first goes on depositing at 475 °C in rev-vdW-DF2. Only bare C atoms and chains become graphite, so any other fragments can jam the face, and delay that by over 100 K.", "rev-vdW-DF2": 748.0, "r²SCAN+rVV10": 623.0, "optB88-vdW": 573.0}, {"member": "C54-TiSi₂(111)", "note": "No temperature can be given in RPBE. With shared crowding, 923 K. The precursor's carbon has no sink in the model's main runs, so any that stays shuts the face, and limits the growth by assumption. A lack of deposition by the precursor alone, or a window's upper end, is therefore no sign that it's stable. In the other limit, if its carbon can also become graphite with no barrier, which may be too easy, the precursor alone first goes on depositing at 475 °C in rev-vdW-DF2. Only bare C atoms and chains become graphite, so any other fragments can jam the face, and delay that by over 100 K.", "rev-vdW-DF2": 748.0, "r²SCAN+rVV10": 773.0, "optB88-vdW": 723.0}, {"member": "C54-TiSi₂(131)", "note": "The precursor's carbon has no sink in the model's main runs, so any that stays shuts the face, and limits the growth by assumption. A lack of deposition by the precursor alone, or a window's upper end, is therefore no sign that it's stable. In the other limit, if its carbon can also become graphite with no barrier, which may be too easy, the precursor alone first goes on depositing at 425 °C in rev-vdW-DF2. Only bare C atoms and chains become graphite, so any other fragments can jam the face, and delay that by over 100 K.", "rev-vdW-DF2": 698.0, "r²SCAN+rVV10": 748.0, "optB88-vdW": 698.0, "RPBE": 748.0}, {"member": "TiSi(210)", "note": "The precursor's carbon has no sink in the model's main runs, so any that stays shuts the face, and limits the growth by assumption. A lack of deposition by the precursor alone, or a window's upper end, is therefore no sign that it's stable. In the other limit, if its carbon can also become graphite with no barrier, which may be too easy, the precursor alone first goes on depositing at 350 °C in rev-vdW-DF2. Only bare C atoms and chains become graphite, so any other fragments can jam the face, and delay that by over 100 K.", "rev-vdW-DF2": 623.0, "r²SCAN+rVV10": 648.0, "optB88-vdW": 623.0, "RPBE": 773.0}, {"member": "Ti₅Si₃(0001)", "note": "No temperature can be given in rev-vdW-DF2, r²SCAN+rVV10, optB88-vdW and RPBE. The precursor's carbon has no sink in the model's main runs, so any that stays shuts the face, and limits the growth by assumption. A lack of deposition by the precursor alone, or a window's upper end, is therefore no sign that it's stable. In the other limit, if its carbon can also become graphite with no barrier, which may be too easy, the precursor alone still stops up to 650 °C in rev-vdW-DF2. Other residues, or fragments that don't reach bare C, can still shut the face, so that is no sign of stability either."}], "agreement": {"margin": 25.0, "all methods but RPBE": {"on_each_member's_sign": {"agree": 4, "disagree": 0}, "on_each_pair's_order": {"agree": 2, "disagree": 2, "too_close_to_tell": 2}}, "all methods": {"on_each_member's_sign": {"agree": 4, "disagree": 0}, "on_each_pair's_order": {"agree": 1, "disagree": 2, "too_close_to_tell": 3}}, "r²SCAN+rVV10 against rev-vdW-DF2": {"on_each_member's_sign": {"agree": 4, "disagree": 0}, "on_each_pair's_order": {"agree": 2, "disagree": 1, "too_close_to_tell": 3}, "mean_difference": -6.25, "mean_absolute_difference_as_percent_of_the_mean_size": 8.0, "mean_absolute_difference_in_changes_between_members_as_percent_of_their_mean_size": 123.5}, "optB88-vdW against rev-vdW-DF2": {"on_each_member's_sign": {"agree": 4, "disagree": 0}, "on_each_pair's_order": {"agree": 2, "disagree": 2, "too_close_to_tell": 2}, "mean_difference": -50.0, "mean_absolute_difference_as_percent_of_the_mean_size": 7.1, "mean_absolute_difference_in_changes_between_members_as_percent_of_their_mean_size": 129.4}, "RPBE against rev-vdW-DF2": {"on_each_member's_sign": {"agree": 2, "disagree": 0}, "on_each_pair's_order": {"agree": 0, "disagree": 0, "too_close_to_tell": 1}, "mean_difference": 100.0, "mean_absolute_difference_as_percent_of_the_mean_size": 15.1, "mean_absolute_difference_in_changes_between_members_as_percent_of_their_mean_size": 133.3}}}, {"quantity": "the width of the film's window of self-limited growth up to 400 °C, in K (25 for each temperature in it)", "methods_and_checks": ["Our own mean-field simulations of thermal ALD on one face of the film, every 25 °C from 50 to 650 °C, with rate constants from plane-wave DFT: rev-vdW-DF2's structures and vibrations, and each functional's single points. Doses are 10 Pa of the precursor for 2 s and 100 Pa of each co-reactant for 10 s. optB88-vdW is close kin to rev-vdW-DF2, and RPBE has no dispersion, which can give a molecule a false barrier to landing. The model has only the film's own surface and buries free carbon only where a quantity says so, so it can miss the decomposition that ends a real window. It assumes that by-products never return, so that an uphill cycle can run, that a dose of Si or B limits itself, and that just one layer of a compound film can react in a cycle, and mixes freely. It also assumes that H and a co-reactant's own species don't crowd the precursor's, though in DFT's layers they do. Many windows rest on that, so a note gives rev-vdW-DF2's value with shared crowding where it differs. Each cycle has its own list of steps, whose choice can change a carbon-bearing precursor's growth hundreds of times, and decide whether there is any. A full layer can jam, since a step's products need their whole size in it, which can give a false lack of growth. Growth can be very sensitive to those sizes: making one residue 7% smaller cut one cycle's a hundredfold, and giving fragments that differ only in H their own sizes, in place of one, moved some onsets by over 200 K, in several functionals alike. Growth counts as the film's where it's near its composition, the precursor doesn't go on depositing with its residues, and no one foreign solid stays favoured, with over one atom a nm² of its foreign elements on the face, through all the doses (in unlimited growth, the precursor's) of the last cycle, or of most of the last ones where they swing. One usually is after some dose, so a real film may be impure. Growth doesn't count as self-limited where a longer dose of the precursor, or of a co-reactant with Al or Zn, was found to raise the deposit steeply, to several layers. All four functionals put every checked deposition from a halide, a carbonyl or RuO4 too far uphill, by about half of its enthalpy's mean size, so a lack of growth, or etching, may be false even where they agree. This model missed our pass mark against published processes (70% of each outcome right, and temperatures within 50 K, better than guessing their median and 75% in order). So did an earlier version, whose cases guided its changes. It ran at its own doses, on flat faces, and is fitted to no case, but wasn't built blind to any. Growth counted, self-limited or not, at any temperature that the paper tried, unless one foreign solid stayed favoured. The figures are rev-vdW-DF2's. Its new cases are too few for a pass. Of 6 processes that grew the metal, it grew it in 3, but all of those are just old cases with one more dose. In 6 that grew an oxide or a nitride, it grew no metal, but nothing else either. For 7 precursors, its temperatures of decomposition were a mean 219 K from the published ones (42% of the absolute temperature; +162 K with its sign), or 120 K (23%; +40 K) if their carbon can become graphite, against 85 K for guessing their median. Many of the published ones are only upper bounds, and one is disputed. On the old cases, which are no test of the changes, it grew the metal in 19 of the 24 that did (RPBE in 4, and rev-vdW-DF2 in 2 if every adsorbate crowds every other), and wrongly in 3 of the 11 that didn't. It was off by 78 K (16%; +58 K) in 18 lowest reported temperatures of growth, against 47 K for guessing, and by 267 K (50%; +255 K) in 8 of decomposition, or 126 K (24%; +37 K) with graphite, against 86 K. Temperatures outside 50 to 650 °C count as those ends, and without graphite 9 of the 15 precursors didn't decompose below 650 °C. Most of the processes that grew the metal burn the ligands of Ru, Rh or Ir, and none confirms the model's growth from a chloride, or of a silicide or an aluminide. The model also missed our pass mark on published processes for Co, Cu, Ni, Pt, W and four nitrides, with no silicide or aluminide among them. They were listed beforehand, but the model was then changed after runs on closely related cycles, and a few weren't calculated. In rev-vdW-DF2 it grew the metal in 13 of 15 that did (7 if every adsorbate crowds every other, and 4 in RPBE), though two of those were only a Cu precursor's own decomposition. The count stayed at 13 until more of nitrogen's steps were added, which made it 14, but that came after these results had been seen, so the gain is no test. It grew the metal in just 2 of 12 more that had been set aside as poorer tests. It grew a conducting nitride in 2 of 10 that did, and only from 450 °C. Of 28 that gave an oxide, another nitride or nothing, it wrongly grew the conductor in 11 (4 with that crowding), and nothing in 14. With O₂ or O₃ as the only co-reactant, all 12 processes of Co, Cu, Ni and W really gave oxides, but it gave the metal in 7. It was off by a mean 122 K (23% of the absolute temperature; +89 K with its sign) in 11 lowest reported temperatures of growth, most of all on the nitrides, against 79 K for guessing their median. In 11 temperatures of decomposition, many only bounds and none on Cu or Ni, it was off by 264 K (51%; +264 K), or 135 K (26%; +84 K) with graphite, against 66 K. Those figures count as 650 °C the 2 that didn't grow below that, and the 7 that didn't decompose (1 with graphite)."], "members": [{"member": "C49-TiSi₂(021)", "note": "The precursor's carbon has no sink in the model's main runs, so any that stays shuts the face, and limits the growth by assumption. A lack of deposition by the precursor alone, or a window's upper end, is therefore no sign that it's stable. In the other limit, if its carbon can also become graphite with no barrier, which may be too easy, the precursor alone first goes on depositing at 475 °C in rev-vdW-DF2. Only bare C atoms and chains become graphite, so any other fragments can jam the face, and delay that by over 100 K.", "rev-vdW-DF2": 0.0, "r²SCAN+rVV10": 0.0, "optB88-vdW": 0.0, "RPBE": 0.0}, {"member": "C54-TiSi₂(111)", "note": "The precursor's carbon has no sink in the model's main runs, so any that stays shuts the face, and limits the growth by assumption. A lack of deposition by the precursor alone, or a window's upper end, is therefore no sign that it's stable. In the other limit, if its carbon can also become graphite with no barrier, which may be too easy, the precursor alone first goes on depositing at 475 °C in rev-vdW-DF2. Only bare C atoms and chains become graphite, so any other fragments can jam the face, and delay that by over 100 K. Near or below the simulated amounts of Si*, DFT's layers rebuild the face or react, so their saturation is unsure, and a real face may go on reacting.", "rev-vdW-DF2": 0.0, "r²SCAN+rVV10": 0.0, "optB88-vdW": 0.0, "RPBE": 0.0}, {"member": "C54-TiSi₂(131)", "note": "The precursor's carbon has no sink in the model's main runs, so any that stays shuts the face, and limits the growth by assumption. A lack of deposition by the precursor alone, or a window's upper end, is therefore no sign that it's stable. In the other limit, if its carbon can also become graphite with no barrier, which may be too easy, the precursor alone first goes on depositing at 425 °C in rev-vdW-DF2. Only bare C atoms and chains become graphite, so any other fragments can jam the face, and delay that by over 100 K. Near or below the simulated amounts of Si*, DFT's layers rebuild the face or react, so their saturation is unsure, and a real face may go on reacting.", "rev-vdW-DF2": 0.0, "r²SCAN+rVV10": 0.0, "optB88-vdW": 0.0, "RPBE": 0.0}, {"member": "TiSi(210)", "note": "The precursor's carbon has no sink in the model's main runs, so any that stays shuts the face, and limits the growth by assumption. A lack of deposition by the precursor alone, or a window's upper end, is therefore no sign that it's stable. In the other limit, if its carbon can also become graphite with no barrier, which may be too easy, the precursor alone first goes on depositing at 350 °C in rev-vdW-DF2. Only bare C atoms and chains become graphite, so any other fragments can jam the face, and delay that by over 100 K. ", "rev-vdW-DF2": 0.0, "r²SCAN+rVV10": 0.0, "optB88-vdW": 0.0, "RPBE": 0.0}, {"member": "Ti₅Si₃(0001)", "note": "The precursor's carbon has no sink in the model's main runs, so any that stays shuts the face, and limits the growth by assumption. A lack of deposition by the precursor alone, or a window's upper end, is therefore no sign that it's stable. In the other limit, if its carbon can also become graphite with no barrier, which may be too easy, the precursor alone still stops up to 650 °C in rev-vdW-DF2. Other residues, or fragments that don't reach bare C, can still shut the face, so that is no sign of stability either.", "rev-vdW-DF2": 0.0, "r²SCAN+rVV10": 0.0, "optB88-vdW": 0.0, "RPBE": 0.0}], "agreement": {"margin": 25.0, "all methods but RPBE": {"on_each_member's_sign": {"agree": 0, "disagree": 0, "too_close_to_tell": 5}, "on_each_pair's_order": {"agree": 0, "disagree": 0, "too_close_to_tell": 10}}, "all methods": {"on_each_member's_sign": {"agree": 0, "disagree": 0, "too_close_to_tell": 5}, "on_each_pair's_order": {"agree": 0, "disagree": 0, "too_close_to_tell": 10}}, "r²SCAN+rVV10 against rev-vdW-DF2": {"on_each_member's_sign": {"agree": 0, "disagree": 0, "too_close_to_tell": 5}, "on_each_pair's_order": {"agree": 0, "disagree": 0, "too_close_to_tell": 10}, "mean_difference": 0.0, "mean_absolute_difference_as_percent_of_the_mean_size": null, "mean_absolute_difference_in_changes_between_members_as_percent_of_their_mean_size": null}, "optB88-vdW against rev-vdW-DF2": {"on_each_member's_sign": {"agree": 0, "disagree": 0, "too_close_to_tell": 5}, "on_each_pair's_order": {"agree": 0, "disagree": 0, "too_close_to_tell": 10}, "mean_difference": 0.0, "mean_absolute_difference_as_percent_of_the_mean_size": null, "mean_absolute_difference_in_changes_between_members_as_percent_of_their_mean_size": null}, "RPBE against rev-vdW-DF2": {"on_each_member's_sign": {"agree": 0, "disagree": 0, "too_close_to_tell": 5}, "on_each_pair's_order": {"agree": 0, "disagree": 0, "too_close_to_tell": 10}, "mean_difference": 0.0, "mean_absolute_difference_as_percent_of_the_mean_size": null, "mean_absolute_difference_in_changes_between_members_as_percent_of_their_mean_size": null}}}]}